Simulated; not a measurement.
{"material": "P2₁/c Ba₂Bi₂O₅(011) on Fm-3m RbH(100)", "family": "junctions of semiconductors and insulators", "design": {"substrate": "RbH", "film": "Ba2Bi2O5", "fit": 1}, "method": "One abrupt interface between two stoichiometric slabs in vacuum, at 0 K, with the film strained to the substrate. Each crystal was relaxed beforehand in r²SCAN+rVV10 in VASP. The learned potential PET-MAD ranked its faces and endings, and with D3 chose the arrangement, and but for a ferromagnet set the film's thinning and inner displacements and each slab's far face, which DFT holds as they are. r²SCAN+rVV10 in our DFT code (PAW, 480 eV, dipole correction) relaxed up to 6 Å on each side of the interface, and the same atoms of each slab alone, for up to three pairs of endings. The values are those of the pair with the highest work of separation less what its two cuts cost in the potential. Band edges are those of the unstrained bulk crystals in HSE06, plus any spin–orbit shift from r²SCAN in VASP, lined up by the atoms' potentials in each slab's middle, and followed to the interface along any field there.", "check_against_measurements": {"summary": "The valence offsets were compared with published measurements on 103 pairs, whatever face was measured, and the conduction offsets on 40, many of them derived from measured gaps. They were 0.91 and 0.93 eV off (root mean square). Half of the valence offsets were within 0.38 eV, but 19 missed by over 1 eV, and the worst by 3.9 eV. Sorted afterwards, those with a face that is said to be made neutral by a partly filled plane, or with a warning of a field, did no better than predicting no change, and those with a gap of over 6 eV were about 1.2 eV off. The work and the dipole are unchecked. About a fifth of the library was added after this comparison: most of its magnets, ordered alloys and semimetals, every crystal of over 24 atoms, and those with Pr, Nd or a noble gas.", "properties": {"valence offset": {"bar": "missed, with a mean error in a change of 0.92 eV, against a bar of 0.35 and 1.76 for predicting no change", "least_change_taken_as_resolved": "0.95 eV"}, "conduction offset": {"bar": "missed, with a mean error in a change of 0.70 eV, against a bar of 0.35 and 1.42 for predicting no change", "least_change_taken_as_resolved": "0.95 eV"}}}, "known_limit": "Our DFT code often warns that a k-mesh, which is shifted off Γ, lacks the crystal's symmetry. For 107 bulk crystals with that warning, the HSE06 gaps were within 0.1 eV of VASP's. Its effect on the slabs is untested.", "warnings": ["Nothing tests whether the two crystals would react, or whether this interface could be grown. Other faces, endings or oxygen contents can give very different values."], "substrate": {"formula": "RbH", "space_group": "Fm-3m", "lattice_lengths_A": [5.961, 5.961, 5.961], "face": "(100)", "cells_in_the_ending": 1, "outer_planes_before_relaxing": "RbH, RbH at 3.0 Å", "hse06_gap_eV": 3.9, "spin_orbit_coupling_included": true, "bare_ionisation_energy_eV": 3.98, "bare_electron_affinity_eV": 0.08}, "film": {"formula": "Ba2Bi2O5", "space_group": "P2_1/c", "lattice_lengths_A": [7.339, 7.543, 6.07], "face": "(011)", "cells_in_the_ending": 1, "outer_planes_before_relaxing": "BiO, BaO at 0.5 Å, O₂ at 0.9 Å, BaBi at 1.2 Å", "hse06_gap_eV": 2.73, "spin_orbit_coupling_included": true, "bare_ionisation_energy_eV": 4.54, "bare_electron_affinity_eV": 1.81}, "fit": "2 cells of Ba₂Bi₂O₅(011) on 8 of RbH(100), with [01-1] along [01-3], in 142.1 Å² and 256 atoms; the film is strained by +3.5% and −2.8% in the plane and +0.5% along its normal", "values": {"valence_offset_eV": -0.2, "conduction_offset_eV": -1.37, "work_of_separation_J_per_m2": 0.37, "shortest_distance_across_A": 2.67, "interface_dipole_eV": 0.36, "alignment": "staggered (type II), with the lower conduction edge in Ba₂Bi₂O₅ and the higher valence edge in RbH"}, "standard_errors": {}, "definitions": {"valence_offset_eV": "The film's valence edge less the substrate's.", "conduction_offset_eV": "The film's conduction edge less the substrate's.", "work_of_separation_J_per_m2": "The energy to part the interface into two relaxed slabs, with the film still strained.", "shortest_distance_across_A": "The shortest distance between an atom of the substrate and one of the film.", "interface_dipole_eV": "How far joining raises the film's levels against the substrate's, from where a common vacuum level puts them."}, "search": ["the learned potential PET-MAD, with D3's dispersion, relaxed 32 placings, and has a work of separation of 0.38 J/m² for this one", "RbH ends, before relaxing and in one cell of its face, in RbH, RbH at 3.0 Å", "Ba₂Bi₂O₅ ends, before relaxing and in one cell of its face, in BiO, BaO at 0.5 Å, O₂ at 0.9 Å, BaBi at 1.2 Å"], "other_endings": [], "bonding": "shortest distance across 2.67 Å (O–Rb, the film's atom first); contacts within 1.17 times their covalent radii and 0.7 Å of both atoms' shortest: O–Rb 4.9 per nm² at 2.67–3.03 Å, Ba–H 0.7 per nm² at 2.80 Å, Bi–Rb 2.1 per nm² at 3.38–3.49 Å, Ba–Rb 0.7 per nm² at 4.16 Å", "structure": {"cell_A": [[4.215, 8.43, 0.0], [-12.644, 8.43, 0.0], [0.0, 0.0, 51.2]], "symbols": "Rb H Rb H Rb H Rb H Rb H Rb H Rb H Rb H Rb H Rb H Rb H Rb H Rb H Rb H Rb H Rb H Rb H Rb H Rb H Rb H Rb H Rb H Rb H Rb H Rb H Rb H Rb H Rb H Rb H Rb H Rb H Rb H Rb H Rb H Rb H Rb H Rb H Rb H Rb H Rb H Rb H Rb H Rb H Rb H Rb H Rb H Rb H Rb H Rb H Rb H Rb H Rb H Rb H Rb H Rb H Rb H Bi O O Ba O O Bi Ba O O Ba Bi O O Ba O O Bi Bi O O Ba O O Bi Ba O O Ba Bi O O Ba O O Bi Bi O O Ba O O Bi Ba O O Ba Bi O O Ba O O Bi Bi O O Ba O O Bi Ba O O Ba Bi O O Ba O O Bi Bi O O Ba O O Bi Ba O O Ba Bi O O Ba O O Bi Bi O O Ba O O Bi Ba O O Ba Bi O O Ba O O Bi Bi O O Ba O O Bi Ba O O Ba Bi O O Ba O O Bi Bi O O Ba O O Bi Ba O O Ba Bi O O Ba O O Bi", "substrate_atoms": 112, "positions_from_the_learned_potential_A": [[-8.43, 8.43, 6.56], [-6.33, 10.53, 6.63], [-6.31, 10.55, 9.54], [-8.43, 8.43, 9.52], [-8.43, 8.43, 12.52], [-6.32, 10.54, 12.52], [-6.32, 10.54, 15.5], [-8.43, 8.43, 15.5], [-8.43, 8.43, 18.48], [-6.32, 10.54, 18.48], [-6.25, 10.46, 21.4], [-8.39, 8.48, 21.36], [-8.63, 8.4, 24.25], [-6.32, 10.44, 24.71], [-8.43, 12.64, 6.56], [-6.33, 14.75, 6.63], [-6.31, 14.76, 9.54], [-8.43, 12.65, 9.52], [-8.43, 12.64, 12.52], [-6.32, 14.75, 12.52], [-6.32, 14.75, 15.5], [-8.43, 12.64, 15.5], [-8.43, 12.64, 18.48], [-6.32, 14.75, 18.48], [-6.25, 14.81, 21.37], [-8.41, 12.64, 21.24], [-7.91, 12.61, 23.87], [-6.32, 14.83, 24.18], [-4.22, 4.21, 6.56], [-2.11, 6.32, 6.63], [-2.1, 6.33, 9.54], [-4.22, 4.22, 9.52], [-4.21, 4.21, 12.52], [-2.11, 6.32, 12.52], [-2.11, 6.32, 15.5], [-4.21, 4.21, 15.5], [-4.21, 4.21, 18.48], [-2.11, 6.32, 18.48], [-2.04, 6.32, 21.68], [-4.2, 4.24, 21.57], [-4.58, 4.22, 24.61], [-1.73, 6.31, 25.11], [-4.22, 8.43, 6.56], [-2.11, 10.53, 6.63], [-2.1, 10.55, 9.54], [-4.22, 8.43, 9.52], [-4.21, 8.43, 12.52], [-2.11, 10.54, 12.52], [-2.11, 10.54, 15.5], [-4.21, 8.43, 15.5], [-4.21, 8.43, 18.48], [-2.11, 10.54, 18.48], [-2.14, 10.52, 21.5], [-4.22, 8.32, 21.35], [-4.53, 8.24, 24.2], [-2.27, 10.36, 24.29], [-4.22, 12.64, 6.56], [-6.33, 6.32, 6.63], [-6.31, 6.33, 9.54], [-4.22, 12.65, 9.52], [-4.21, 12.64, 12.52], [-6.32, 6.32, 12.52], [-6.32, 6.32, 15.5], [-4.21, 12.64, 15.5], [-4.21, 12.64, 18.48], [-6.32, 6.32, 18.48], [-6.42, 6.21, 21.36], [-4.31, 12.57, 21.36], [-3.93, 12.77, 25.12], [-6.59, 6.45, 24.08], [4.21, 8.43, 6.56], [-10.54, 10.53, 6.63], [-10.53, 10.55, 9.54], [-0.0, 0.0, 9.52], [0.0, 0.0, 12.52], [-10.54, 10.54, 12.52], [-10.54, 10.54, 15.5], [0.0, 0.0, 15.5], [0.0, 0.0, 18.48], [-10.54, 10.54, 18.48], [-10.55, 10.52, 21.39], [4.17, 8.43, 21.52], [-8.55, 16.56, 24.82], [-10.07, 10.74, 24.14], [-0.0, 4.21, 6.56], [2.1, 6.32, 6.63], [2.12, 6.33, 9.54], [-0.0, 4.22, 9.52], [0.0, 4.21, 12.52], [2.11, 6.32, 12.52], [2.11, 6.32, 15.5], [0.0, 4.21, 15.5], [0.0, 4.21, 18.48], [2.11, 6.32, 18.48], [2.11, 6.31, 21.58], [0.01, 4.22, 21.45], [0.31, 3.89, 24.47], [2.0, 6.17, 24.82], [-0.0, 8.43, 6.56], [-2.11, 2.1, 6.63], [-2.1, 2.12, 9.54], [-0.0, 8.43, 9.52], [0.0, 8.43, 12.52], [-2.11, 2.11, 12.52], [-2.11, 2.11, 15.5], [0.0, 8.43, 15.5], [0.0, 8.43, 18.48], [-2.11, 2.11, 18.48], [-2.1, 2.14, 21.59], [0.04, 8.43, 21.56], [0.17, 8.82, 24.76], [-2.11, 2.46, 24.68], [-6.55, 8.25, 44.64], [-3.16, 11.74, 44.2], [-4.67, 9.03, 44.26], [-3.68, 5.8, 44.1], [-4.25, 3.4, 43.82], [-6.05, 6.67, 43.46], [-5.07, 11.36, 43.7], [-1.77, 9.71, 43.64], [-7.55, 9.33, 43.18], [-5.35, 13.36, 42.65], [-6.69, 4.59, 42.08], [-9.62, 7.01, 42.09], [-2.51, 7.81, 42.02], [-4.36, 10.72, 41.8], [-5.09, 8.19, 41.42], [-3.9, 5.31, 41.5], [-0.94, 11.0, 41.18], [-8.37, 10.31, 40.98], [-5.4, 11.81, 40.01], [-6.37, 6.84, 39.66], [-3.52, 12.64, 39.54], [-2.29, 9.66, 39.54], [-3.11, 7.06, 39.23], [-4.87, 10.13, 38.91], [-8.26, 6.46, 38.88], [-4.88, 4.74, 38.86], [-6.32, 12.8, 38.14], [-8.42, 8.58, 38.14], [-5.63, 8.22, 37.4], [-8.57, 10.73, 37.39], [-1.43, 11.26, 37.36], [-7.39, 5.9, 37.05], [-4.01, 11.73, 36.73], [-2.76, 8.74, 36.72], [-4.12, 6.15, 36.58], [-7.23, 13.8, 36.27], [-8.57, 7.02, 35.29], [-5.35, 10.45, 34.99], [-6.7, 7.85, 34.84], [-5.47, 4.87, 34.83], [-2.08, 10.7, 34.52], [-3.84, 13.76, 34.2], [-7.23, 10.1, 34.18], [-3.85, 8.38, 34.15], [-9.51, 8.01, 33.44], [-7.39, 12.22, 33.43], [-4.6, 11.86, 32.7], [-1.22, 10.15, 32.68], [-4.61, 6.47, 32.65], [-6.36, 9.54, 32.35], [-7.2, 6.91, 32.08], [-5.96, 3.98, 32.0], [-3.11, 9.78, 31.93], [-4.07, 4.78, 31.59], [-7.47, 10.6, 30.62], [-8.46, 5.73, 30.25], [-5.69, 11.54, 30.18], [-4.38, 8.42, 30.23], [-5.2, 5.93, 29.7], [-6.9, 8.96, 29.48], [-6.07, 13.89, 29.29], [-2.75, 12.1, 29.4], [-2.08, 7.35, 28.69], [-10.15, 7.51, 28.52], [-7.45, 6.95, 27.97], [-4.26, 5.3, 27.92], [-3.54, 10.01, 28.28], [-5.07, 13.1, 27.66], [-5.95, 10.65, 27.52], [-4.71, 7.7, 27.1], [-6.1, 4.85, 27.12], [-2.78, 8.51, 27.09], [-0.23, 4.03, 44.64], [3.16, 7.52, 44.2], [1.65, 4.82, 44.26], [-10.0, 10.02, 44.1], [-10.57, 7.61, 43.82], [0.28, 2.45, 43.46], [1.25, 7.15, 43.7], [-8.09, 13.93, 43.64], [-1.23, 5.12, 43.18], [0.98, 9.15, 42.65], [-0.37, 0.38, 42.08], [-3.3, 2.8, 42.09], [-8.83, 12.03, 42.02], [1.96, 6.5, 41.8], [1.23, 3.98, 41.42], [-10.22, 9.53, 41.5], [-7.26, 15.22, 41.18], [-2.05, 6.1, 40.98], [0.93, 7.6, 40.01], [-0.05, 2.62, 39.66], [2.8, 8.43, 39.54], [-8.61, 13.87, 39.54], [-9.44, 11.28, 39.23], [1.46, 5.91, 38.91], [-1.93, 2.24, 38.88], [-11.2, 8.96, 38.86], [0.0, 8.58, 38.14], [-2.1, 4.36, 38.14], [0.69, 4.01, 37.4], [-2.25, 6.51, 37.39], [-7.75, 15.48, 37.36], [-1.07, 1.68, 37.05], [2.32, 7.52, 36.73], [-9.09, 12.95, 36.72], [-10.45, 10.36, 36.58], [-0.91, 9.59, 36.27], [-2.24, 2.8, 35.29], [0.97, 6.23, 34.99], [-0.38, 3.64, 34.84], [-11.79, 9.08, 34.83], [-8.4, 14.92, 34.52], [2.49, 9.55, 34.2], [-0.9, 5.88, 34.18], [-10.17, 12.6, 34.15], [-3.18, 3.79, 33.44], [-1.07, 8.0, 33.43], [1.72, 7.64, 32.7], [-7.54, 14.36, 32.68], [-10.94, 10.69, 32.65], [-0.04, 5.32, 32.35], [-0.89, 2.69, 32.04], [-12.27, 8.19, 32.0], [-9.42, 13.99, 31.9], [-10.38, 9.0, 31.58], [-1.15, 6.34, 30.63], [2.04, 9.85, 30.24], [0.67, 7.2, 30.13], [1.88, 4.21, 30.19], [-11.41, 10.06, 29.73], [-0.69, 4.66, 29.51], [0.15, 9.58, 29.4], [3.54, 7.84, 29.45], [-8.44, 11.54, 28.56], [-4.09, 3.28, 28.82], [-1.4, 2.71, 27.84], [-10.66, 9.52, 27.83], [2.82, 5.8, 28.22], [0.92, 8.95, 27.59], [0.37, 6.38, 27.47], [1.33, 3.58, 27.25], [0.06, 0.67, 27.3], [-9.35, 12.67, 27.0]], "relaxed_positions_A": [[-8.43, 8.43, 6.56], [-6.33, 10.53, 6.63], [-6.31, 10.55, 9.54], [-8.43, 8.43, 9.52], [-8.43, 8.43, 12.52], [-6.32, 10.54, 12.52], [-6.32, 10.54, 15.5], [-8.43, 8.43, 15.5], [-8.43, 8.43, 18.48], [-6.32, 10.54, 18.48], [-6.25, 10.47, 21.37], [-8.4, 8.49, 21.37], [-8.6, 8.42, 24.23], [-6.31, 10.42, 24.73], [-8.43, 12.64, 6.56], [-6.33, 14.75, 6.63], [-6.31, 14.76, 9.54], [-8.43, 12.65, 9.52], [-8.43, 12.64, 12.52], [-6.32, 14.75, 12.52], [-6.32, 14.75, 15.5], [-8.43, 12.64, 15.5], [-8.43, 12.64, 18.48], [-6.32, 14.75, 18.48], [-6.26, 14.81, 21.37], [-8.41, 12.66, 21.25], [-7.9, 12.61, 23.88], [-6.3, 14.83, 24.22], [-4.22, 4.21, 6.56], [-2.11, 6.32, 6.63], [-2.1, 6.33, 9.54], [-4.22, 4.22, 9.52], [-4.21, 4.21, 12.52], [-2.11, 6.32, 12.52], [-2.11, 6.32, 15.5], [-4.21, 4.21, 15.5], [-4.21, 4.21, 18.48], [-2.11, 6.32, 18.48], [-2.04, 6.32, 21.62], [-4.21, 4.25, 21.59], [-4.6, 4.22, 24.63], [-1.69, 6.3, 25.27], [-4.22, 8.43, 6.56], [-2.11, 10.53, 6.63], [-2.1, 10.55, 9.54], [-4.22, 8.43, 9.52], [-4.21, 8.43, 12.52], [-2.11, 10.54, 12.52], [-2.11, 10.54, 15.5], [-4.21, 8.43, 15.5], [-4.21, 8.43, 18.48], [-2.11, 10.54, 18.48], [-2.15, 10.52, 21.5], [-4.22, 8.34, 21.38], [-4.51, 8.25, 24.21], [-2.29, 10.37, 24.35], [-4.22, 12.64, 6.56], [-6.33, 6.32, 6.63], [-6.31, 6.33, 9.54], [-4.22, 12.65, 9.52], [-4.21, 12.64, 12.52], [-6.32, 6.32, 12.52], [-6.32, 6.32, 15.5], [-4.21, 12.64, 15.5], [-4.21, 12.64, 18.48], [-6.32, 6.32, 18.48], [-6.42, 6.22, 21.36], [-4.3, 12.58, 21.4], [-3.95, 12.77, 25.13], [-6.57, 6.43, 24.13], [4.21, 8.43, 6.56], [-10.54, 10.53, 6.63], [-10.53, 10.55, 9.54], [-0.0, 0.0, 9.52], [0.0, 0.0, 12.52], [-10.54, 10.54, 12.52], [-10.54, 10.54, 15.5], [0.0, 0.0, 15.5], [0.0, 0.0, 18.48], [-10.54, 10.54, 18.48], [-10.55, 10.53, 21.39], [4.17, 8.44, 21.55], [-8.56, 16.6, 24.82], [-10.09, 10.74, 24.23], [-0.0, 4.21, 6.56], [2.1, 6.32, 6.63], [2.12, 6.33, 9.54], [-0.0, 4.22, 9.52], [0.0, 4.21, 12.52], [2.11, 6.32, 12.52], [2.11, 6.32, 15.5], [0.0, 4.21, 15.5], [0.0, 4.21, 18.48], [2.11, 6.32, 18.48], [2.1, 6.33, 21.54], [0.02, 4.23, 21.49], [0.3, 3.91, 24.49], [2.0, 6.16, 24.92], [-0.0, 8.43, 6.56], [-2.11, 2.1, 6.63], [-2.1, 2.12, 9.54], [-0.0, 8.43, 9.52], [0.0, 8.43, 12.52], [-2.11, 2.11, 12.52], [-2.11, 2.11, 15.5], [0.0, 8.43, 15.5], [0.0, 8.43, 18.48], [-2.11, 2.11, 18.48], [-2.11, 2.15, 21.58], [0.04, 8.44, 21.59], [0.15, 8.82, 24.77], [-2.11, 2.45, 24.74], [-6.53, 8.22, 44.63], [-3.14, 11.71, 44.19], [-4.66, 9.01, 44.24], [-3.66, 5.78, 44.08], [-4.23, 3.37, 43.8], [-6.03, 6.64, 43.44], [-5.06, 11.34, 43.68], [-1.76, 9.69, 43.62], [-7.54, 9.31, 43.16], [-5.33, 13.34, 42.64], [-6.68, 4.57, 42.07], [-9.61, 6.99, 42.08], [-2.5, 7.79, 42.0], [-4.35, 10.69, 41.79], [-5.08, 8.17, 41.4], [-3.88, 5.29, 41.48], [-0.93, 10.98, 41.17], [-8.36, 10.29, 40.97], [-5.38, 11.79, 39.99], [-6.36, 6.81, 39.64], [-3.5, 12.62, 39.53], [-2.27, 9.63, 39.52], [-3.1, 7.04, 39.21], [-4.85, 10.1, 38.89], [-8.24, 6.43, 38.87], [-4.86, 4.72, 38.84], [-6.31, 12.77, 38.13], [-8.41, 8.55, 38.12], [-5.62, 8.2, 37.39], [-8.56, 10.7, 37.37], [-1.41, 11.24, 37.35], [-7.38, 5.87, 37.04], [-3.99, 11.71, 36.72], [-2.75, 8.71, 36.71], [-4.11, 6.13, 36.56], [-7.21, 13.78, 36.26], [-8.55, 6.99, 35.28], [-5.34, 10.42, 34.98], [-6.69, 7.83, 34.82], [-5.46, 4.84, 34.82], [-2.07, 10.68, 34.51], [-3.82, 13.74, 34.19], [-7.21, 10.07, 34.17], [-3.83, 8.36, 34.14], [-9.49, 7.98, 33.43], [-7.38, 12.19, 33.42], [-4.59, 11.83, 32.69], [-1.21, 10.12, 32.67], [-4.6, 6.45, 32.64], [-6.35, 9.51, 32.33], [-7.19, 6.9, 32.05], [-5.95, 3.95, 32.0], [-3.09, 9.76, 31.93], [-4.07, 4.76, 31.56], [-7.47, 10.61, 30.6], [-8.48, 5.73, 30.24], [-5.68, 11.53, 30.17], [-4.39, 8.44, 30.21], [-5.19, 5.93, 29.72], [-6.91, 8.97, 29.46], [-6.09, 13.88, 29.29], [-2.76, 12.08, 29.39], [-2.05, 7.38, 28.71], [-10.21, 7.51, 28.57], [-7.48, 6.95, 27.96], [-4.26, 5.31, 27.93], [-3.55, 10.01, 28.24], [-5.09, 13.11, 27.66], [-5.95, 10.67, 27.5], [-4.68, 7.64, 27.16], [-6.11, 4.87, 27.15], [-2.77, 8.48, 27.09], [-0.21, 4.01, 44.63], [3.18, 7.5, 44.19], [1.67, 4.79, 44.24], [-9.98, 9.99, 44.08], [-10.56, 7.59, 43.8], [0.29, 2.43, 43.44], [1.26, 7.12, 43.68], [-8.08, 13.9, 43.62], [-1.22, 5.09, 43.16], [0.99, 9.12, 42.64], [-0.36, 0.35, 42.07], [-3.29, 2.77, 42.08], [-8.82, 12.0, 42.0], [1.98, 6.48, 41.79], [1.24, 3.95, 41.4], [-10.2, 9.5, 41.48], [-7.25, 15.19, 41.17], [-2.04, 6.07, 40.97], [0.94, 7.57, 39.99], [-0.04, 2.6, 39.64], [2.82, 8.4, 39.53], [-8.59, 13.85, 39.52], [-9.42, 11.25, 39.21], [1.47, 5.89, 38.89], [-1.92, 2.22, 38.87], [-11.19, 8.93, 38.84], [0.02, 8.56, 38.13], [-2.08, 4.34, 38.12], [0.7, 3.98, 37.39], [-2.24, 6.49, 37.37], [-7.74, 15.45, 37.35], [-1.06, 1.66, 37.04], [2.33, 7.49, 36.72], [-9.07, 12.93, 36.71], [-10.43, 10.34, 36.56], [-0.89, 9.56, 36.26], [-2.23, 2.78, 35.28], [0.99, 6.21, 34.98], [-0.37, 3.61, 34.82], [-11.78, 9.06, 34.82], [-8.39, 14.89, 34.51], [2.5, 9.52, 34.19], [-0.89, 5.86, 34.17], [-10.16, 12.57, 34.14], [-3.17, 3.77, 33.43], [-1.05, 7.98, 33.42], [1.73, 7.62, 32.69], [-7.53, 14.34, 32.67], [-10.92, 10.66, 32.64], [-0.03, 5.3, 32.33], [-0.88, 2.68, 32.01], [-12.26, 8.17, 32.0], [-9.41, 13.97, 31.92], [-10.37, 8.99, 31.56], [-1.15, 6.35, 30.62], [2.03, 9.86, 30.21], [0.69, 7.18, 30.13], [1.87, 4.21, 30.19], [-11.41, 10.07, 29.75], [-0.7, 4.67, 29.51], [0.13, 9.58, 29.4], [3.54, 7.83, 29.45], [-8.41, 11.55, 28.55], [-4.13, 3.27, 28.84], [-1.42, 2.72, 27.84], [-10.66, 9.53, 27.85], [2.82, 5.78, 28.23], [0.89, 8.95, 27.59], [0.37, 6.39, 27.48], [1.36, 3.56, 27.31], [0.05, 0.68, 27.31], [-9.35, 12.67, 27.0]], "largest_force_eV_per_A": 0.017}, "run_times": ["structure search with the learned potential PET-MAD and D3 (256 atoms): 320 s on 16 vCPUs (AMD EPYC).", "r²SCAN+rVV10 potentials and edges of a bulk crystal in our DFT code, 2 runs (2 to 18 atoms): 5 to 12 s each on 16 vCPUs (AMD EPYC, Intel Xeon).", "HSE06 band edges of a bulk crystal in our DFT code (2 atoms): 5 s on 16 vCPUs (AMD EPYC).", "HSE06 band edges of a bulk crystal in our DFT code (18 atoms): 12 s on 60 vCPUs (AMD EPYC).", "r²SCAN+rVV10 relaxation of a slab in our DFT code, 3 runs (112 to 256 atoms): 36 to 970 s each on 16 vCPUs (AMD EPYC, Intel Xeon).", "r²SCAN+rVV10 single point of a slab in our DFT code, 3 runs (112 to 256 atoms): 27 to 206 s each on 16 vCPUs (AMD EPYC)."]}